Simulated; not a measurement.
{"film": "amorphous Ga–Zn oxide (Ga:Zn = 1:2)", "defect": "an added O₂ molecule", "series": "O₂ molecules in amorphous Ga–Zn oxide (Ga:Zn = 1:2), from site to site", "method": "Plane-wave PAW DFT in our DFT code, at the one k-point (¼, ¼, ¼) and at the film's own fixed lattice. r²SCAN found the structures, with the middle of a smooth cutoff at 330 eV in the searches and then at 540 eV. HSE06, DD-PBE0 and HISS are single points at those structures, at 510 eV. DD-PBE0 has 1/ε∞ = 0.302 of exact exchange, by the film's calculated ε∞, and HISS is a double range-separated hybrid. An even number of electrons was relaxed without spin, and then tested for a lower magnetic state in r²SCAN, but not in the hybrids. \"HSE06, relaxed\" is no single point, but has each structure converged again in HSE06. At each charge DFT relaxed starting structures about the site. Where a first round of those gave a form of the wanted sort, with an even number of electrons, a learned potential proposed more. The lowest form of that sort was taken, which needn't be the lowest in the cell. Where hops were searched, it then settled, step by step, into any lower minimum that it reaches with its charge kept, either over less than 0.2 eV or, if that minimum is no hop away, by a way no higher than its lowest hop. The film wasn't annealed about it. The two added O stay bonded: as a molecule at 0, a superoxide at −1 and a peroxide at −2. Unlike other even forms, the molecule was relaxed with spin, as a triplet, and has to keep at least 1.4 of its spin of 2 on its own atoms. Two separate added O may lie lower, and so may the charge −4, as two oxide ions. The first starts lay within about 3.5 Å of the chosen O, and were followed wherever they relaxed to. No dispersion correction was added, which would lower a molecule's energy in the film. Its turning and rattling are treated as harmonic vibrations, which is crude in a wide void. A hop moves the defect by over 1.5 Å, or changes which anions are bonded to each other. It keeps its charge all the way, and in r²SCAN has a barrier back of at least 0.15 eV. Ways on which the charge leaves for a band weren't aimed at, and don't count. A hop may only cross the void that it's in, and leaving that can take several times as much, so the lowest doesn't show how mobile it is. It starts beside its cell's widest void, so the barriers to leaving that are probably higher than those between narrower places. Only the triplet's moves to other voids were aimed at, and at most sites only to those in which the molecule has at least 1.6 of its spin. That shuts out narrow voids, and any where it shares its spin with the film's O. A way counts if it keeps 1.4 at every minimum, though it may have less at a saddle. Splitting, or bonding to the film's O as a singlet, may be easier. A hop's barrier is r²SCAN's highest saddle over the start, with no zero-point energy or correction for images. Where it has several, those within 0.1 eV of that one were tested too, and some lower ones, as where its prefactor is large. Its rate adds the waiting time over any of them that lengthens the wait by a quarter or more in some method. An untested one may still be the slowest. A rate is along that one way, and counts no time in any minimum but the start. A hop's end may fall further. A single hop may be undone, so these aren't the activation energies of diffusion. Climbing-image nudged elastic bands (NEBs) ran towards the likeliest neighbouring minima. A saddle was sought at each hump, and any that converged was relaxed down both sides, until saddles, or NEBs with no hump, joined the two ends, or a few rounds had run. The lowest hops found are given, with each sort of end in turn. Rates are from harmonic transition-state theory with quantum modes and no thermal expansion, times Skodje and Truhlar's tunnelling factor for a parabolic barrier. A prefactor is one saddle's rate divided by exp(−barrier/kT), so it includes the zero-point energy, which the barrier leaves out. Every method's rate has r²SCAN's prefactor, in which any other mode within 15 cm⁻¹ of zero counts as 15. The modes are the whole cell's, at the lower cutoff. Structures and charges are r²SCAN's. A way that was still unjoined after a few rounds of NEBs was dropped, unless those put it under every joined hop, in which case more were run. In, Ga and Zn count as bonded to O, F or N within 2.65, 2.35 and 2.5 Å, and to Cl within 0.35 more. Two anions are bonded within 2.1 Å, or 2.3 with Cl. A metal's count of O leaves out an added O₂. Its bond to O is broken or made if it passes that length by 0.15 Å on both sides.", "film's_making": "The film is modelled by 7 cubic, periodic and stoichiometric cells of 156 atoms, with no surface and no hydrogen of their own. A learned potential cooled each from a melt, at 30 K/ps from 1,900 to 700 K, at no pressure. Most compositions were cooled more slowly, but those like this one then tend to crystallise. 1 more of this film's cells was dropped for beginning to crystallise. r²SCAN relaxed the cells to zero pressure, though a cube keeps a shear stress of about 1 GPa, and aged them: it put a vacancy (neutral, and +2) or a proton at each O, or a hydride beside each metal atom, relaxed, undid that and relaxed again, and kept any form that was over 0.04 eV lower with no O–O or metal–metal bond. A wider search can still find lower ones. A sputtered or ALD film isn't made so, and its structure may differ.", "known_errors": "At 14 sites of seven such defects in two compositions, r²SCAN's search was repeated with about twice the starts and paths. Two, of F and Cl in an O's place, found lower starts and hadn't ended. Of the others' 14 lowest barriers, eight stayed within 0.05 eV, and six fell, by 3 to 23%, so a lower hop is often missed. Converged again in cells four times as large, in r²SCAN at the lower cutoff, 13 barriers moved by 0.06 eV (root mean square; 4% of their mean), and one of them by about 20%. Another, which moves 26 atoms, didn't converge there. At the same structures, 94 r²SCAN barriers, none of them O₂'s, differed in VASP by 0.05 eV (root mean square; 4% of their mean), and the oxide ion's by 9%. Against the RPA at the same structures, 131 barriers of F, Cl, N₂ and the oxide ion differed by 8% in r²SCAN, 4% in HSE06, 5% in DD-PBE0 and 14% in HISS (root mean squares, over their mean of 1.3 eV). These defects' prefactors weren't tested, and nor was the harmonic approximation.", "lab_check": "We know of no measured barrier or rate that is surely this defect's, so these values are unchecked.", "cell": {"atoms": "Ga24 Zn48 O84", "side_Å": 12.54, "film's_density_g/cm³": 5.14}, "site": "cell 6, site 88, an O that was chosen beside its cell's widest void", "charges": [{"charge": "0", "start": {"it_is": "a triplet O₂ molecule", "bonds": ["O–O at 1.209 Å"], "its_anions": [{"atom": "O", "its_metals_(and_how_many_O_each_has)": "none", "Bader_charge_e": -0.04, "spin": 0.95}, {"atom": "O", "its_metals_(and_how_many_O_each_has)": "none", "Bader_charge_e": -0.04, "spin": 0.94}]}, "other_charges'_lowest_forms,_with_electrons_at_the_conduction_edge": {"−1": {"away_Å": 2.0, "over_this_start,_with_that_move_but_no_barrier_eV": {"r²SCAN": -0.47, "HSE06": -0.68, "DD-PBE0": -1.18, "HISS": -1.04, "HSE06, relaxed": -0.7}}, "−2": {"away_Å": 2.1, "over_this_start,_with_that_move_but_no_barrier_eV": {"r²SCAN": -1.04, "HSE06": -1.5, "DD-PBE0": -2.47, "HISS": -2.19, "HSE06, relaxed": -1.53}}}, "search": "12 relaxations at neighbouring places, 6 NEBs and 1 saddles, some of which may be the same", "hops": "None with a converged saddle, and its charge and spin kept all the way, was found within about 3.5 eV, which doesn't show that there is none.", "notes": ["In r²SCAN, HSE06, DD-PBE0, HISS and relaxed HSE06, another charge's lowest form lies under this one, so it may sooner change its charge in a film that has free electrons. Doing so in place may take more."]}], "note_on_the_runs": "A run of rough relaxations has up to four, with the time of all and the steps of the longest.", "run_times": ["rough r²SCAN relaxations of a search, in our DFT code, 3 runs (158 atoms): 648 to 986 s each on 8 vCPUs (AMD EPYC, AMD EPYC 9755).", "rough r²SCAN bands, with their saddles and descents, in our DFT code, 6 runs (158 atoms): 147 to 3,591 s each on 8 vCPUs (AMD EPYC, AMD EPYC 9755, Intel Xeon)."]}